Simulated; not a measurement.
{"subject": "Diffusion of Al along the coherent interface of Cu(111) with two sheets of h-BN", "series": ["Solutes and the host's own atoms diffusing along the coherent interface of Cu(111) with two sheets of h-BN, in which the moving element changes", "Diffusion of Al along interfaces of Cu (fcc), in which the liner or cap changes"], "method": "Plane-wave PAW r²SCAN+rVV10, at a cutoff of 510 eV, with no spin–orbit coupling, zero-point energy, tunnelling or entropy. The periodic cell has 132 sites and one defect, 8.7 Å from its images. Its size is fixed, as are the atoms at its second interface, 15.4 Å away through the Cu and 6.4 Å on the other side. The sheets were kept from sliding as a whole. The perfect crystal's cell has 108 sites, and meshes that are about as dense. A learned potential proposed the defect's forms and the hops between them, some of several atoms at once, from 4.5 Å into the Cu, where heights are negative, to 1.0 Å beyond the interface. The guest wasn't tried on the sites of the BN or inside that, where it may lie lower. An optimiser of ours then relaxed on r²SCAN+rVV10's forces the forms that might be lowest, and the forms and saddles of the lowest routes, aiming at 0.03 eV/Å, on 6 k-points and with a Gaussian smearing of 0.25 eV. Those runs had no spin. Hops in which atoms pass from site to site in a ring round the cell were left out. Each relaxed hop was traced from end to end, in steps that move no atom by more than about 1 Å, so a short one may have no points but its ends and its top. No frequencies were calculated. Each energy is a single point on 37 k-points, with a search for lower electronic states, extrapolated from a smearing of 0.15 eV. There the program solves a few k-points and interpolates to the rest, and the search's trials take a coarser mesh. The other methods are such single points on r²SCAN+rVV10's deciding structures, on 37 k-points, scaled to their own volume of Cu: rev-vdW-DF2 (480 eV, lengths × 1.0138) and RPBE+D4 (480 eV, lengths × 0.998). Lengths, charges and moments are r²SCAN+rVV10's. A route is a chain of hops that carries Al on without end, at least partly along the named direction, and its migration barrier is its highest point over that defect's lowest form. A guest and its vacancy or extra atom travel together, within about half the cell's width, so routes on which they part are left out. Each activation energy counts from the lowest state in its own cell, so where the interface binds the mover it can have a higher one than the crystal and still carry more. An activation energy adds the cost of forming that defect from the lowest state of Al in the same cell, with the host's atoms taken from or given to the perfect crystal.", "known_errors": "In random cases without a gap, a second search, twice as hard and on another potential, changed the easiest direction's value by 0.03 eV on average (2% of the mean value), and by over 0.1 eV in 4 of 32, and the other direction's by 0.02 eV on average (1% of the mean value), and by over 0.1 eV in 3 of 32. In tests, mostly of metals' grain boundaries, a new search in a cell of about twice the area changed the easiest direction's value by 0.15 eV on average (8% of the mean value), and by over 0.1 eV in 7 of 12, and the other direction's by 0.13 eV on average (6% of the mean value), and by over 0.1 eV in 3 of 11. One ordered boundary or interface at 0 K isn't a real one, which is more disordered and has many routes.", "lab_check": "This sort missed its lab check, of activation energies along wires' interfaces. Differences between liners or caps were off by 0.39 eV, or 128% of their measured size. Real liners and caps are often amorphous, and ours are crystals.", "clean_interface": {"method": "r²SCAN+rVV10", "surface_cells_of_wire_and_partner": [1, 1], "angle_between_their_shortest_lattice_vectors_deg": 0.0, "wire_strain_percent": 0, "partner_principal_strains_percent": [0.7, 0.7], "wire_thickness_A": 15.4, "partner_thickness_A": 6.4, "wire_atoms_in_a_full_layer": 12, "wire_atoms_added_at_the_interface": 0, "wires_outer_layers": [{"atoms": 12, "spacing_from_the_partners_first_layer_A": 3.12}], "pairs_across_the_interface": {"Cu-B": {"shortest_A": 3.44}, "Cu-N": {"shortest_A": 3.13}}, "work_of_separation_J_m2": 0.53, "work_of_parting_one_layer_within_the_wire_J_m2": 3.28, "found_by": "learned potentials' searches over translations and the number of the wire's atoms, with the lowest forms relaxed in r²SCAN+rVV10. The orientation and termination were chosen, and the interface was kept sharp."}, "in_the_perfect_crystal": [{"defect": "Al on a site", "searched": {"PET-MAD": {"starts": 5, "forms": 1}, "r²SCAN+rVV10": {"forms": 1}}, "forms": [{"form": "A", "Al": {"neighbours_A": {"Cu": [2.53, 2.53, 2.53, 2.53, 2.53, 2.53, 2.53, 2.53, 2.53, 2.53, 2.53, 2.53]}, "next_atom_beyond_those_A": 3.57, "Voronoi_volume_A3": 11.5, "from_the_nearest_Cu_site_A": 0.0, "Bader_charge_e": 1.8}, "over_the_lowest_form_eV": {"r²SCAN+rVV10": 0.0}}], "lowest_form_over_the_lowest_state_of_Al_here_eV": {"r²SCAN+rVV10": 0.0, "rev-vdW-DF2": 0.0, "RPBE+D4": 0.0}}, {"defect": "Al in place of Cu, with one Cu vacancy", "searched": {"PET-MAD": {"starts": 20, "forms": 7, "paths": 20}, "r²SCAN+rVV10": {"forms": 7, "paths": 2, "further_tops_looked_at": 5}}, "forms": [{"form": "A", "Al": {"neighbours_A": {"Cu": [2.49, 2.5, 2.5, 2.5, 2.52, 2.52, 2.56, 2.56, 2.56, 2.56, 2.59]}, "next_atom_beyond_those_A": 3.47, "Voronoi_volume_A3": 12.5, "from_the_nearest_Cu_site_A": 0.08, "Bader_charge_e": 1.75}, "emptiest_Cu_site_before_it_was_emptied": {"neighbours_A": {"Cu": [2.52, 2.52, 2.52, 2.52, 2.52, 2.52, 2.52, 2.52, 2.52, 2.52, 2.52, 2.52]}, "next_atom_beyond_those_A": 3.56, "Voronoi_volume_A3": 11.3}, "nearest_atom_to_that_site_now_A": 2.44, "Al_to_that_A": 2.44, "over_the_lowest_form_eV": {"r²SCAN+rVV10": 0.0}}, {"form": "B", "Al": {"neighbours_A": {"Cu": [2.53, 2.53, 2.53, 2.53, 2.53, 2.53, 2.53, 2.53, 2.54, 2.54, 2.54, 2.54]}, "next_atom_beyond_those_A": 3.56, "Voronoi_volume_A3": 11.5, "from_the_nearest_Cu_site_A": 0.01, "Bader_charge_e": 1.82}, "emptiest_Cu_site_before_it_was_emptied": {"neighbours_A": {"Cu": [2.52, 2.52, 2.52, 2.52, 2.52, 2.52, 2.52, 2.52, 2.52, 2.52, 2.52, 2.52]}, "next_atom_beyond_those_A": 3.56, "Voronoi_volume_A3": 11.3}, "nearest_atom_to_that_site_now_A": 2.48, "Al_to_that_A": 3.55, "over_the_lowest_form_eV": {"r²SCAN+rVV10": 0.02}}, {"form": "C", "Al": {"neighbours_A": {"Cu": [2.53, 2.53, 2.53, 2.53, 2.53, 2.53, 2.53, 2.53, 2.54, 2.54, 2.54, 2.57]}, "next_atom_beyond_those_A": 3.56, "Voronoi_volume_A3": 11.6, "from_the_nearest_Cu_site_A": 0.01, "Bader_charge_e": 1.79}, "emptiest_Cu_site_before_it_was_emptied": {"neighbours_A": {"Cu": [2.52, 2.52, 2.52, 2.52, 2.52, 2.52, 2.52, 2.52, 2.52, 2.52, 2.52, 2.52]}, "next_atom_beyond_those_A": 3.56, "Voronoi_volume_A3": 11.3}, "nearest_atom_to_that_site_now_A": 2.46, "Al_to_that_A": 5.03, "over_the_lowest_form_eV": {"r²SCAN+rVV10": 0.04}}], "lowest_form_over_the_lowest_state_of_Al_here_eV": {"r²SCAN+rVV10": 1.22, "rev-vdW-DF2": 1.07, "RPBE+D4": 1.66}, "main_hops": [{"hop": 1, "between_forms": ["A", "A"], "atoms_that_move_A": [["Al", 2.36]], "Al_at_the_top": {"neighbours_A": {"Cu": [2.34, 2.34, 2.34, 2.34, 2.71, 2.72, 2.72, 2.72]}, "next_atom_beyond_those_A": 3.29, "Voronoi_volume_A3": 14.3, "Bader_charge_e": 1.75}, "top_over_its_two_ends_eV": {"r²SCAN+rVV10": [0.69, 0.69]}, "top_over_the_lowest_form_eV": {"r²SCAN+rVV10": 0.69}}, {"hop": 2, "between_forms": ["A", "B"], "atoms_that_move_A": [["Cu", 2.45]], "Cu_at_the_top": {"neighbours_A": {"Cu": [2.32, 2.33, 2.34, 2.34, 2.69, 2.71, 2.72], "Al": [2.68]}, "next_atom_beyond_those_A": 3.28, "Voronoi_volume_A3": 14.2, "Bader_charge_e": 0.02}, "top_over_its_two_ends_eV": {"r²SCAN+rVV10": [0.79, 0.76]}, "top_over_the_lowest_form_eV": {"r²SCAN+rVV10": 0.79}}], "lowest_route_in_any_direction": {"hops_in_a_repeat": 7, "repeat_A": 2.52, "highest_hop": 2, "migration_barrier_eV": {"r²SCAN+rVV10": 0.79, "rev-vdW-DF2": 0.7, "RPBE+D4": 0.78}}}, {"defect": "Al as an interstitial, or on a site beside an interstitial Cu atom", "not_calculated": "The learned potential put this defect's forms, and any routes that it found, over 1 eV above another's."}], "at_the_interface": [{"defect": "Al on a site", "searched": {"PET-MAD": {"starts": 10, "forms": 2}, "r²SCAN+rVV10": {"forms": 2}}, "forms": [{"form": "A", "Al": {"height_A": -1.48, "neighbours_A": {"Cu": [2.52, 2.52, 2.52, 2.52, 2.52, 2.52, 2.58, 2.58, 2.58]}, "next_atom_beyond_those_A": 3.11, "Voronoi_volume_A3": 14.3, "from_the_nearest_Cu_site_A": 0.08, "Bader_charge_e": 1.48}, "over_the_lowest_form_eV": {"r²SCAN+rVV10": 0.0}}], "lowest_form_over_the_lowest_state_of_Al_here_eV": {"r²SCAN+rVV10": 0.0, "rev-vdW-DF2": 0.0, "RPBE+D4": 0.0}}, {"defect": "Al in place of Cu, with one Cu vacancy", "searched": {"PET-MAD": {"starts": 58, "forms": 26, "paths": 125}, "r²SCAN+rVV10": {"forms": 12, "paths": 6, "further_tops_looked_at": 9}}, "forms": [{"form": "A", "Al": {"height_A": -1.49, "neighbours_A": {"Cu": [2.51, 2.51, 2.51, 2.52, 2.52, 2.53, 2.58, 2.58, 2.58]}, "next_atom_beyond_those_A": 3.11, "Voronoi_volume_A3": 14.2, "from_the_nearest_Cu_site_A": 0.07, "Bader_charge_e": 1.51}, "emptiest_Cu_site_before_it_was_emptied": {"height_A": -1.56, "neighbours_A": {"Cu": [2.5, 2.5, 2.5, 2.52, 2.52, 2.52, 2.52, 2.52, 2.52]}, "next_atom_beyond_those_A": 3.13, "Voronoi_volume_A3": 13.8}, "nearest_atom_to_that_site_now_A": 2.44, "Al_to_that_A": 5.03, "over_the_lowest_form_eV": {"r²SCAN+rVV10": 0.0}}, {"form": "B", "Al": {"height_A": -1.53, "neighbours_A": {"Cu": [2.51, 2.52, 2.52, 2.52, 2.53, 2.54, 2.54, 2.56]}, "next_atom_beyond_those_A": 3.15, "Voronoi_volume_A3": 15.8, "from_the_nearest_Cu_site_A": 0.03, "Bader_charge_e": 1.38}, "emptiest_Cu_site_before_it_was_emptied": {"height_A": -1.56, "neighbours_A": {"Cu": [2.5, 2.5, 2.5, 2.52, 2.52, 2.52, 2.52, 2.52, 2.52]}, "next_atom_beyond_those_A": 3.13, "Voronoi_volume_A3": 13.8}, "nearest_atom_to_that_site_now_A": 2.44, "Al_to_that_A": 2.51, "over_the_lowest_form_eV": {"r²SCAN+rVV10": 0.01}}, {"form": "C", "Al": {"height_A": -1.53, "neighbours_A": {"Cu": [2.51, 2.52, 2.52, 2.53, 2.53, 2.54, 2.54, 2.56]}, "next_atom_beyond_those_A": 3.15, "Voronoi_volume_A3": 15.8, "from_the_nearest_Cu_site_A": 0.04, "Bader_charge_e": 1.38}, "emptiest_Cu_site_before_it_was_emptied": {"height_A": -1.56, "neighbours_A": {"Cu": [2.5, 2.5, 2.5, 2.52, 2.52, 2.52, 2.52, 2.52, 2.52]}, "next_atom_beyond_those_A": 3.13, "Voronoi_volume_A3": 13.8}, "nearest_atom_to_that_site_now_A": 2.44, "Al_to_that_A": 2.49, "over_the_lowest_form_eV": {"r²SCAN+rVV10": 0.01}}, {"form": "D", "Al": {"height_A": -1.59, "neighbours_A": {"Cu": [2.48, 2.48, 2.52, 2.52, 2.52, 2.52, 2.56, 2.56]}, "next_atom_beyond_those_A": 3.2, "Voronoi_volume_A3": 15.0, "from_the_nearest_Cu_site_A": 0.07, "Bader_charge_e": 1.49}, "emptiest_Cu_site_before_it_was_emptied": {"height_A": -3.59, "neighbours_A": {"Cu": [2.5, 2.5, 2.5, 2.51, 2.51, 2.51, 2.52, 2.52, 2.52, 2.52, 2.52, 2.52]}, "next_atom_beyond_those_A": 3.55, "Voronoi_volume_A3": 11.2}, "nearest_atom_to_that_site_now_A": 2.44, "Al_to_that_A": 2.44, "over_the_lowest_form_eV": {"r²SCAN+rVV10": 0.07}}, {"form": "E", "Al": {"height_A": -3.47, "neighbours_A": {"Cu": [2.48, 2.48, 2.48, 2.48, 2.52, 2.52, 2.57, 2.57, 2.58, 2.58, 2.61]}, "next_atom_beyond_those_A": 3.45, "Voronoi_volume_A3": 12.6, "from_the_nearest_Cu_site_A": 0.14, "Bader_charge_e": 1.76}, "emptiest_Cu_site_before_it_was_emptied": {"height_A": -1.56, "neighbours_A": {"Cu": [2.5, 2.5, 2.5, 2.52, 2.52, 2.52, 2.52, 2.52, 2.52]}, "next_atom_beyond_those_A": 3.13, "Voronoi_volume_A3": 13.8}, "nearest_atom_to_that_site_now_A": 2.37, "Al_to_that_A": 2.37, "over_the_lowest_form_eV": {"r²SCAN+rVV10": 0.07}}], "lowest_form_over_the_lowest_state_of_Al_here_eV": {"r²SCAN+rVV10": 1.01, "rev-vdW-DF2": 0.87, "RPBE+D4": 1.22}, "main_hops": [{"hop": 1, "between_forms": ["B", "D"], "atoms_that_move_A": [["Cu", 2.46]], "Cu_at_the_top": {"height_A": -2.56, "neighbours_A": {"Cu": [2.34, 2.34, 2.35, 2.69, 2.71, 2.72, 2.73], "Al": [2.37]}, "next_atom_beyond_those_A": 3.22, "Voronoi_volume_A3": 15.1, "Bader_charge_e": -0.25}, "top_over_its_two_ends_eV": {"r²SCAN+rVV10": [0.67, 0.6]}, "top_over_the_lowest_form_eV": {"r²SCAN+rVV10": 0.67}}, {"hop": 2, "between_forms": ["one that isn't listed", "D"], "atoms_that_move_A": [["Cu", 2.46]], "Cu_at_the_top": {"height_A": -2.56, "neighbours_A": {"Cu": [2.34, 2.34, 2.35, 2.69, 2.71, 2.72, 2.73], "Al": [2.36]}, "next_atom_beyond_those_A": 3.22, "Voronoi_volume_A3": 15.1, "Bader_charge_e": -0.25}, "top_over_the_lowest_form_eV": {"r²SCAN+rVV10": 0.67}}, {"hop": 3, "between_forms": ["C", "B"], "atoms_that_move_A": [["Al", 2.48]], "Al_at_the_top": {"height_A": -1.54, "neighbours_A": {"Cu": [2.31, 2.36, 2.37, 2.68, 2.68]}, "next_atom_beyond_those_A": 3.24, "Voronoi_volume_A3": 18.2, "Bader_charge_e": 1.41}, "top_over_its_two_ends_eV": {"r²SCAN+rVV10": [0.74, 0.74]}, "top_over_the_lowest_form_eV": {"r²SCAN+rVV10": 0.75}}], "lowest_route_along_[-101]": {"hops_in_a_repeat": 7, "repeat_A": {"[-101]": 2.52, "[1-21]": 0.0}, "highest_hop": 3, "migration_barrier_eV": {"r²SCAN+rVV10": 0.75, "rev-vdW-DF2": 0.62, "RPBE+D4": 0.74}}, "lowest_route_along_[1-21]": {"hops_in_a_repeat": 7, "repeat_A": {"[-101]": 1.26, "[1-21]": 2.18}, "highest_hop": 3, "migration_barrier_eV": {"r²SCAN+rVV10": 0.75, "rev-vdW-DF2": 0.62, "RPBE+D4": 0.74}}}, {"defect": "Al as an interstitial, or on a site beside an interstitial Cu atom", "searched": {"PET-MAD": {"starts": 106, "forms": 24, "paths": 720}, "r²SCAN+rVV10": {"forms": 17, "paths": 5, "further_tops_looked_at": 31}}, "forms": [{"form": "A", "Al": {"height_A": -1.52, "neighbours_A": {"Cu": [2.5, 2.52, 2.52, 2.52, 2.54, 2.55, 2.58, 2.59, 2.59]}, "next_atom_beyond_those_A": 3.24, "Voronoi_volume_A3": 14.8, "from_the_nearest_Cu_site_A": 0.04, "Bader_charge_e": 1.47}, "Cu_atom_farthest_off_a_site": {"height_A": 0.01, "neighbours_A": {"B": [2.26, 2.39, 2.39], "N": [2.28, 2.29, 2.44], "Cu": [2.29, 2.3, 2.36]}, "next_atom_beyond_those_A": 3.13, "Voronoi_volume_A3": 12.8, "from_the_nearest_Cu_site_A": 2.09}, "Al_to_that_A": 4.29, "host_atoms_well_off_their_sites": 1, "over_the_lowest_form_eV": {"r²SCAN+rVV10": 0.0}}, {"form": "B", "Al": {"height_A": -1.51, "neighbours_A": {"Cu": [2.51, 2.51, 2.55, 2.55, 2.55, 2.55, 2.6, 2.6, 2.64]}, "next_atom_beyond_those_A": 3.02, "Voronoi_volume_A3": 14.9, "from_the_nearest_Cu_site_A": 0.08, "Bader_charge_e": 1.44}, "Cu_atom_farthest_off_a_site": {"height_A": 0.0, "neighbours_A": {"B": [2.23, 2.42, 2.43], "N": [2.27, 2.28, 2.5], "Cu": [2.28, 2.28, 2.4]}, "next_atom_beyond_those_A": 3.02, "Voronoi_volume_A3": 12.9, "from_the_nearest_Cu_site_A": 2.06}, "Al_to_that_A": 3.02, "host_atoms_well_off_their_sites": 1, "over_the_lowest_form_eV": {"r²SCAN+rVV10": 0.01}}, {"form": "C", "Al": {"height_A": -1.58, "neighbours_A": {"Cu": [2.53, 2.53, 2.55, 2.55, 2.56, 2.57, 2.57, 2.57, 2.59, 2.59]}, "next_atom_beyond_those_A": 3.42, "Voronoi_volume_A3": 14.2, "from_the_nearest_Cu_site_A": 0.03}, "Cu_atom_farthest_off_a_site": {"height_A": -0.01, "neighbours_A": {"B": [2.13], "N": [2.24, 2.24], "Cu": [2.26, 2.26]}, "next_atom_beyond_those_A": 2.56, "Voronoi_volume_A3": 13.2, "from_the_nearest_Cu_site_A": 2.0}, "Al_to_that_A": 2.57, "host_atoms_well_off_their_sites": 1, "over_the_lowest_form_eV": {"r²SCAN+rVV10": 0.08}}, {"form": "D", "Al": {"height_A": -0.16, "neighbours_A": {"Cu": [2.23, 2.23, 2.46, 2.63], "N": [2.3, 2.34], "B": [2.32, 2.69, 2.71]}, "next_atom_beyond_those_A": 2.86, "Voronoi_volume_A3": 13.5, "from_the_nearest_Cu_site_A": 1.87, "Bader_charge_e": 1.65}, "over_the_lowest_form_eV": {"r²SCAN+rVV10": 1.12}}, {"form": "E", "Al": {"height_A": -0.16, "neighbours_A": {"Cu": [2.23, 2.23, 2.47, 2.62], "N": [2.32, 2.32], "B": [2.32, 2.7, 2.7]}, "next_atom_beyond_those_A": 2.85, "Voronoi_volume_A3": 13.5, "from_the_nearest_Cu_site_A": 1.89, "Bader_charge_e": 1.65}, "over_the_lowest_form_eV": {"r²SCAN+rVV10": 1.12}}], "lowest_form_over_the_lowest_state_of_Al_here_eV": {"r²SCAN+rVV10": 1.23, "rev-vdW-DF2": 1.13, "RPBE+D4": 1.43}, "main_hops": [{"hop": 1, "between_forms": ["one that isn't listed", "E"], "atoms_that_move_A": [["Al", 0.31]], "Al_at_the_top": {"height_A": -0.16, "neighbours_A": {"Cu": [2.23, 2.23, 2.47, 2.62], "N": [2.32, 2.32], "B": [2.32, 2.7, 2.7]}, "next_atom_beyond_those_A": 2.85, "Voronoi_volume_A3": 13.5, "Bader_charge_e": 1.65}, "top": "Its higher end, as no barrier was found between the two.", "top_over_the_lowest_form_eV": {"r²SCAN+rVV10": 1.12}}, {"hop": 2, "between_forms": ["one that isn't listed", "D"], "atoms_that_move_A": [["Al", 1.17]], "Al_at_the_top": {"height_A": -0.19, "neighbours_A": {"N": [2.11], "Cu": [2.17, 2.34, 2.35], "B": [2.46, 2.46]}, "next_atom_beyond_those_A": 2.73, "Voronoi_volume_A3": 13.6, "Bader_charge_e": 1.67}, "top_over_the_lowest_form_eV": {"r²SCAN+rVV10": 1.13}}, {"hop": 3, "between_forms": ["E", "D"], "atoms_that_move_A": [["Al", 1.52]], "Al_at_the_top": {"height_A": -0.25, "neighbours_A": {"N": [2.07], "Cu": [2.15, 2.35, 2.36], "B": [2.36]}, "next_atom_beyond_those_A": 2.77, "Voronoi_volume_A3": 13.9, "Bader_charge_e": 1.67}, "top_over_its_two_ends_eV": {"r²SCAN+rVV10": [0.03, 0.03]}, "top_over_the_lowest_form_eV": {"r²SCAN+rVV10": 1.15}}], "lowest_route_along_[-101]": {"hops_in_a_repeat": 3, "repeat_A": {"[-101]": 1.26, "[1-21]": 2.18}, "highest_hop": 3, "migration_barrier_eV": {"r²SCAN+rVV10": 1.15, "rev-vdW-DF2": 0.97, "RPBE+D4": 1.09}}, "lowest_route_along_[1-21]": {"hops_in_a_repeat": 3, "repeat_A": {"[-101]": 1.26, "[1-21]": 2.18}, "highest_hop": 3, "migration_barrier_eV": {"r²SCAN+rVV10": 1.15, "rev-vdW-DF2": 0.97, "RPBE+D4": 1.09}}}], "result": {"in the perfect crystal": {"carried_in_r²SCAN+rVV10_by": "Al in place of Cu, with one Cu vacancy", "activation_energy_eV": {"r²SCAN+rVV10": 2.0, "rev-vdW-DF2": 1.77, "RPBE+D4": 2.45}}, "along [-101]": {"carried_in_r²SCAN+rVV10_by": "Al in place of Cu, with one Cu vacancy", "activation_energy_eV": {"r²SCAN+rVV10": 1.76, "rev-vdW-DF2": 1.49, "RPBE+D4": 1.95}}, "along [1-21]": {"carried_in_r²SCAN+rVV10_by": "Al in place of Cu, with one Cu vacancy", "activation_energy_eV": {"r²SCAN+rVV10": 1.76, "rev-vdW-DF2": 1.49, "RPBE+D4": 1.95}}, "segregation_energy_eV_negative_if_bound": {"r²SCAN+rVV10": -0.09, "rev-vdW-DF2": -0.07, "RPBE+D4": -0.1}, "easiest_top_over_the_lowest_state_in_the_perfect_crystal_eV": {"r²SCAN+rVV10": 1.67, "rev-vdW-DF2": 1.41, "RPBE+D4": 1.86}, "easiest_direction_less_the_perfect_crystal_eV": {"r²SCAN+rVV10": -0.25, "rev-vdW-DF2": -0.28, "RPBE+D4": -0.49}, "agreement": "The methods agree on the sign. In r²SCAN+rVV10, rev-vdW-DF2 and RPBE+D4 the activation energy is lower along the interface. They span 0.24 eV, or 49% of the largest.", "with_the_segregation_energy_counted": {"about": "That difference plus the segregation energy is the change in the activation energy of the flux of Al, while it's dilute and in equilibrium with the perfect crystal. A strongly bound one soon fills its sites, and then gains less.", "easiest_direction_less_the_perfect_crystal_eV": {"r²SCAN+rVV10": -0.33, "rev-vdW-DF2": -0.36, "RPBE+D4": -0.59}, "agreement": "The methods agree on the sign. In r²SCAN+rVV10, rev-vdW-DF2 and RPBE+D4 that flux has a lower activation energy along the interface. They span 0.26 eV, or 44% of the largest."}, "log10_rates": {"about": "The common logarithm of (kT/h) exp(−E/kT), per second, with that activation energy as E. The prefactor is assumed, and entropies and correlation are left out, so it may be off by a few powers of ten.", "at_100_C": {"easiest direction": {"r²SCAN+rVV10": -10.9, "rev-vdW-DF2": -7.2, "RPBE+D4": -13.4, "spread": 6.2}, "perfect crystal": {"r²SCAN+rVV10": -14.1, "rev-vdW-DF2": -11.0, "RPBE+D4": -20.2, "spread": 9.2}}, "at_400_C": {"easiest direction": {"r²SCAN+rVV10": -0.0, "rev-vdW-DF2": 2.0, "RPBE+D4": -1.5, "spread": 3.5}, "perfect crystal": {"r²SCAN+rVV10": -1.8, "rev-vdW-DF2": -0.1, "RPBE+D4": -5.2, "spread": 5.1}}}}, "structures": {"of": "Al in place of Cu, with one Cu vacancy, at the interface, relaxed in r²SCAN+rVV10", "cell_A": [[7.5523, 4.3603, 0.0], [-7.5523, 4.3603, 0.0], [-1.2587, 0.7267, 21.7757]], "interface_at_z_A": 10.89, "symbols": "B N B N B N B N B N B N B N B N B N B N B N B N Cu Cu Cu Cu Cu Cu Cu Cu Cu Cu Cu Cu B N B N B N B N B N B N B N B N B N B N B N B N Cu Cu Cu Cu Cu Cu Cu Cu Cu Cu Cu Cu Cu Cu Cu Cu Cu Cu Cu Cu Cu Cu Cu Cu Cu Cu Cu Cu Cu Cu Cu Cu Cu Cu Cu Cu Cu Cu Cu Cu Cu Cu Cu Cu Cu Cu Cu Cu Cu Cu Cu Cu Cu Cu Cu Cu Cu Cu Cu Cu Cu Cu Cu Cu Cu Cu Cu Cu Cu Cu Al", "lowest_form_A": [[-5.01, 4.34, 15.72], [-2.49, 2.89, 15.72], [-6.27, 6.52, 15.72], [-3.75, 5.07, 15.72], [-1.23, 2.16, 15.72], [1.28, 0.71, 15.72], [-2.49, 4.34, 15.72], [0.03, 2.89, 15.72], [-3.75, 6.52, 15.72], [-1.23, 5.07, 15.72], [0.03, 4.34, 15.72], [2.54, 2.89, 15.72], [-1.23, 6.52, 15.72], [1.28, 5.07, 15.72], [-2.49, 8.7, 15.72], [0.03, 7.25, 15.72], [2.54, 4.34, 15.72], [5.06, 2.89, 15.72], [1.28, 6.52, 15.72], [3.8, 5.07, 15.72], [0.03, 8.7, 15.72], [2.54, 7.25, 15.72], [3.8, 6.52, 15.72], [6.32, 5.07, 15.72], [-2.49, 2.89, 18.84], [-3.75, 5.07, 18.84], [1.28, 0.71, 18.84], [0.03, 2.89, 18.84], [-1.23, 5.07, 18.84], [2.54, 2.89, 18.84], [1.28, 5.07, 18.84], [0.03, 7.25, 18.84], [5.06, 2.89, 18.84], [3.8, 5.07, 18.84], [2.54, 7.25, 18.84], [6.32, 5.07, 18.84], [-2.5, 2.89, 12.48], [-5.01, 4.34, 12.51], [-3.75, 5.07, 12.5], [-6.27, 6.52, 12.49], [1.28, 0.71, 12.5], [-1.24, 2.16, 12.47], [0.02, 2.89, 12.47], [-2.49, 4.34, 12.48], [-1.23, 5.07, 12.46], [-3.75, 6.52, 12.5], [2.54, 2.89, 12.48], [0.02, 4.34, 12.46], [1.28, 5.07, 12.47], [-1.24, 6.52, 12.47], [0.02, 7.25, 12.48], [-2.49, 8.7, 12.48], [5.06, 2.89, 12.48], [2.54, 4.34, 12.47], [3.8, 5.07, 12.48], [1.28, 6.52, 12.48], [2.54, 7.25, 12.5], [0.02, 8.7, 12.5], [6.32, 5.07, 12.48], [3.8, 6.52, 12.5], [-5.01, 4.34, 20.87], [-2.5, 2.89, 1.14], [-5.01, 4.34, 3.19], [-3.75, 3.61, 5.23], [-2.49, 2.9, 7.3], [-6.27, 6.52, 20.87], [-3.75, 5.07, 1.14], [-6.27, 6.53, 3.2], [-5.01, 5.8, 5.24], [-3.75, 5.07, 7.27], [-6.27, 6.52, 9.32], [-1.23, 2.16, 20.87], [1.28, 0.71, 1.14], [-1.24, 2.17, 3.2], [0.02, 1.45, 5.25], [1.27, 0.72, 7.27], [-1.25, 2.15, 9.32], [-2.49, 4.34, 20.87], [0.02, 2.89, 1.14], [-2.49, 4.34, 3.2], [-1.24, 3.62, 5.27], [0.02, 2.92, 7.35], [-2.51, 4.34, 9.32], [-3.75, 6.52, 20.87], [-1.24, 5.07, 1.14], [-3.75, 6.52, 3.19], [-2.48, 5.8, 5.25], [-1.22, 5.06, 7.35], [-3.75, 6.53, 9.34], [0.03, 4.34, 20.87], [2.54, 2.89, 1.14], [0.02, 4.34, 3.21], [1.28, 3.61, 5.27], [2.53, 2.9, 7.3], [-1.23, 6.52, 20.87], [1.28, 5.07, 1.14], [-1.23, 6.53, 3.2], [0.03, 5.79, 5.27], [1.26, 5.06, 7.35], [-1.24, 6.54, 9.32], [-2.49, 8.7, 20.87], [0.02, 7.25, 1.14], [-2.5, 8.7, 3.2], [-1.23, 7.98, 5.25], [0.02, 7.24, 7.3], [-2.5, 8.7, 9.34], [2.54, 4.34, 20.87], [5.06, 2.89, 1.14], [2.54, 4.34, 3.2], [3.8, 3.61, 5.25], [5.06, 2.89, 7.3], [2.55, 4.34, 9.32], [1.28, 6.52, 20.87], [3.8, 5.07, 1.14], [1.28, 6.52, 3.2], [2.53, 5.78, 5.25], [3.79, 5.07, 7.3], [1.28, 6.54, 9.32], [0.02, 8.7, 20.87], [2.54, 7.25, 1.14], [0.02, 8.71, 3.19], [1.28, 7.98, 5.24], [2.53, 7.25, 7.27], [0.01, 8.71, 9.34], [3.8, 6.52, 20.87], [6.31, 5.07, 1.14], [3.8, 6.52, 3.19], [5.05, 5.8, 5.25], [6.31, 5.08, 7.3], [3.79, 6.52, 9.34], [-5.02, 4.35, 9.4]], "top_of_the_easiest_route_A": [[-5.01, 4.34, 15.72], [-2.49, 2.89, 15.72], [-6.27, 6.52, 15.72], [-3.75, 5.07, 15.72], [-1.23, 2.16, 15.72], [1.28, 0.71, 15.72], [-2.49, 4.34, 15.72], [0.03, 2.89, 15.72], [-3.75, 6.52, 15.72], [-1.23, 5.07, 15.72], [0.03, 4.34, 15.72], [2.54, 2.89, 15.72], [-1.23, 6.52, 15.72], [1.28, 5.07, 15.72], [-2.49, 8.7, 15.72], [0.03, 7.25, 15.72], [2.54, 4.34, 15.72], [5.06, 2.89, 15.72], [1.28, 6.52, 15.72], [3.8, 5.07, 15.72], [0.03, 8.7, 15.72], [2.54, 7.25, 15.72], [3.8, 6.52, 15.72], [6.32, 5.07, 15.72], [-2.49, 2.89, 18.84], [-3.75, 5.07, 18.84], [1.28, 0.71, 18.84], [0.03, 2.89, 18.84], [-1.23, 5.07, 18.84], [2.54, 2.89, 18.84], [1.28, 5.07, 18.84], [0.03, 7.25, 18.84], [5.06, 2.89, 18.84], [3.8, 5.07, 18.84], [2.54, 7.25, 18.84], [6.32, 5.07, 18.84], [-2.49, 2.88, 12.46], [-5.01, 4.34, 12.52], [-3.75, 5.07, 12.5], [-6.27, 6.52, 12.51], [1.28, 0.7, 12.52], [-1.23, 2.16, 12.48], [0.03, 2.88, 12.48], [-2.49, 4.34, 12.47], [-1.23, 5.07, 12.47], [-3.75, 6.52, 12.52], [2.54, 2.88, 12.5], [0.03, 4.34, 12.46], [1.29, 5.07, 12.46], [-1.23, 6.52, 12.49], [0.03, 7.25, 12.49], [-2.49, 8.7, 12.49], [5.06, 2.88, 12.49], [2.54, 4.34, 12.47], [3.8, 5.06, 12.47], [1.29, 6.52, 12.48], [2.54, 7.25, 12.48], [0.03, 8.7, 12.52], [6.32, 5.06, 12.49], [3.8, 6.52, 12.46], [-5.01, 4.34, 20.87], [-2.51, 2.89, 1.14], [-5.02, 4.34, 3.19], [-3.76, 3.62, 5.27], [-2.51, 2.9, 7.32], [-6.27, 6.52, 20.87], [-3.76, 5.07, 1.14], [-6.28, 6.52, 3.19], [-5.01, 5.8, 5.25], [-3.8, 5.08, 7.36], [-1.24, 2.16, 20.87], [1.28, 0.71, 1.14], [-1.26, 2.16, 3.18], [-0.01, 1.44, 5.2], [1.21, 0.67, 7.16], [-1.21, 2.18, 9.33], [-2.5, 4.34, 20.87], [0.02, 2.89, 1.14], [-2.5, 4.34, 3.21], [-1.25, 3.6, 5.26], [0.04, 2.87, 7.33], [-2.51, 4.36, 9.35], [-3.75, 6.52, 20.87], [-1.24, 5.07, 1.14], [-3.76, 6.52, 3.21], [-2.5, 5.79, 5.27], [-1.25, 5.05, 7.31], [-3.56, 6.64, 9.37], [0.02, 4.34, 20.87], [2.54, 2.89, 1.14], [0.01, 4.33, 3.2], [1.28, 3.6, 5.27], [2.52, 2.86, 7.37], [0.03, 4.35, 9.33], [-1.24, 6.52, 20.87], [1.27, 5.06, 1.14], [-1.24, 6.52, 3.2], [0.01, 5.77, 5.25], [1.28, 5.06, 7.32], [-1.17, 6.52, 9.33], [-2.5, 8.7, 20.87], [0.01, 7.24, 1.14], [-2.51, 8.7, 3.2], [-1.24, 7.97, 5.23], [0.02, 7.22, 7.26], [-2.47, 8.77, 9.33], [2.54, 4.34, 20.87], [5.05, 2.89, 1.14], [2.53, 4.34, 3.21], [3.79, 3.62, 5.27], [5.08, 2.91, 7.29], [2.54, 4.33, 9.36], [1.28, 6.52, 20.87], [3.79, 5.07, 1.14], [1.27, 6.51, 3.18], [2.52, 5.79, 5.26], [3.77, 5.07, 7.31], [1.31, 6.55, 9.33], [0.02, 8.7, 20.87], [2.53, 7.25, 1.14], [0.01, 8.7, 3.17], [1.27, 7.95, 5.2], [2.52, 7.28, 7.33], [-0.04, 8.67, 9.26], [3.8, 6.52, 20.87], [6.31, 5.07, 1.14], [3.78, 6.52, 3.2], [5.03, 5.8, 5.25], [6.29, 5.09, 7.26], [3.81, 6.53, 9.33], [-5.55, 5.49, 9.35]]}, "run_times": ["r²SCAN+rVV10 stresses of the perfect crystal, for its lattice, in the DFT code (1 atoms): 5 s on 16 vCPUs (AMD EPYC).", "search for forms and paths on the learned potential PET-MAD, 24 runs (107 to 133 atoms): 3 to 3,214 s each on 8 vCPUs (AMD EPYC, Intel Xeon).", "search for forms and paths on the learned potential PET-MAD, 2 runs (131 to 133 atoms): 764 to 8,128 s each on 16 vCPUs (AMD EPYC).", "force constants on the learned potential PET-MAD, from which DFT's optimiser starts, 14 runs (131 to 133 atoms): 65 to 289 s each on 8 vCPUs (AMD EPYC, Intel Xeon).", "r²SCAN+rVV10 relaxations of forms, paths and saddles in the DFT code, 19 runs (131 to 133 atoms): 10 to 180 s each on one H100.", "r²SCAN+rVV10 single point, with a search for lower electronic states, in the DFT code, 23 runs (107 to 133 atoms): 35 to 66 s each on one H100.", "rev-vdW-DF2 stresses of the perfect crystal, for its lattice, in the DFT code (1 atoms): 6 s on 16 vCPUs (AMD EPYC).", "rev-vdW-DF2 single point, with a search for lower electronic states, in the DFT code, 11 runs (107 to 133 atoms): 24 to 29 s each on one H100.", "RPBE+D4 stresses of the perfect crystal, for its lattice, in the DFT code (1 atoms): 6 s on 16 vCPUs (AMD EPYC).", "RPBE+D4 single point, with a search for lower electronic states, in the DFT code, 11 runs (107 to 133 atoms): 21 to 39 s each on one H100.", "r²SCAN+rVV10 single point, with a search for lower electronic states, in the DFT code, 2 runs (108 to 132 atoms): 32 to 35 s each on one H200.", "rev-vdW-DF2 single point, with a search for lower electronic states, in the DFT code, 2 runs (108 to 132 atoms): 24 s each on one H200.", "RPBE+D4 single point, with a search for lower electronic states, in the DFT code, 2 runs (108 to 132 atoms): 24 to 27 s each on one H200.", "r²SCAN+rVV10 relaxations of forms, paths and saddles in the DFT code, 11 runs (107 to 108 atoms): 93 to 1,312 s each on 8 vCPUs (AMD EPYC 9755).", "rev-vdW-DF2 single point, with a search for lower electronic states, in the DFT code (108 atoms): 408 s on 16 vCPUs (Intel Xeon 6975P-C).", "RPBE+D4 single point, with a search for lower electronic states, in the DFT code (108 atoms): 431 s on 16 vCPUs (AMD EPYC 9755)."]}